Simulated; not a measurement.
{"material": "I-42d CuInTe₂(110) on F-43m GaN(110)", "family": "junctions of semiconductors and insulators", "design": {"substrate": "GaN F-43m", "film": "CuInTe2", "fit": 1}, "method": "One abrupt interface between two stoichiometric slabs in vacuum, at 0 K, with the film strained to the substrate. Indices are on the axes of each space group's standard setting. Each crystal was relaxed beforehand in r²SCAN+rVV10 in VASP. The learned potential PET-MAD ranked its faces and endings, and with D3 chose the arrangement, and but for magnetic metals and some other magnets set the film's thinning and inner displacements and each slab's far face, which DFT holds as they are. r²SCAN+rVV10 in our DFT code (PAW, 480 eV, dipole correction) relaxed up to 6 Å on each side of the interface, and the same atoms of each slab alone, for up to three pairs of endings. The values are those of the pair with the highest work of separation less the cost of its two cuts, which is the potential's less what the bare slabs gain in DFT. Band edges are those of the unstrained bulk crystals in HSE06, plus any spin–orbit shift from r²SCAN in VASP, lined up by the atoms' potentials in each slab's middle, and followed to the interface along any field there.", "check_against_measurements": {"summary": "The valence offsets were compared with published measurements on 103 pairs, whatever face was measured, and the conduction offsets on 40, many of them derived from measured gaps. They were 0.91 and 0.93 eV off (root mean square). Half of the valence offsets were within 0.38 eV, but 19 missed by over 1 eV, and the worst by 3.9 eV. Sorted afterwards, those with a face that is said to be made neutral by a partly filled plane, or with a warning of a field, did no better than predicting no change, and those with a gap of over 6 eV were about 1.2 eV off. The work and the dipole are unchecked. About a fifth of the library was added after this comparison: most of its magnets, ordered alloys and semimetals, every crystal of over 24 atoms, and those with Pr, Nd or a noble gas.", "properties": {"valence offset": {"bar": "missed, with a mean error in a change of 0.92 eV, against a bar of 0.35 and 1.76 for predicting no change", "least_change_taken_as_resolved": "0.95 eV"}, "conduction offset": {"bar": "missed, with a mean error in a change of 0.70 eV, against a bar of 0.35 and 1.42 for predicting no change", "least_change_taken_as_resolved": "0.95 eV"}}}, "known_limit": "Our DFT code often warns that a k-mesh, which is shifted off Γ, lacks the crystal's symmetry. For 107 bulk crystals with that warning, the HSE06 gaps were within 0.1 eV of VASP's. Its effect on the slabs is untested.", "warnings": ["Nothing tests how far the two crystals would react in time, or whether this interface could be grown. Other faces, endings or oxygen contents can give very different values."], "substrate": {"formula": "GaN", "space_group": "F-43m", "lattice_lengths_A": [4.497, 4.497, 4.497], "face": "(110)", "cells_in_the_ending": 1, "outer_planes_before_relaxing": "GaN, GaN at 1.6 Å", "on_the_relaxed_bare_face": "each element's outermost atom lies at a depth of 0.0 Å for N and 0.2 Å for Ga", "hse06_gap_eV": 3.0, "r2scan_rvv10_gap_without_spin_orbit_coupling_eV": 2.14, "spin_orbit_coupling_included": true, "bare_ionisation_energy_eV": 6.66, "bare_electron_affinity_eV": 3.66}, "film": {"formula": "CuInTe2", "space_group": "I-42d", "lattice_lengths_A": [6.209, 6.209, 12.407], "face": "(110)", "cells_in_the_ending": 1, "outer_planes_before_relaxing": "CuInTe, Te at 0.3 Å, CuInTe at 2.3 Å, Te at 2.5 Å", "on_the_relaxed_bare_face": "each element's outermost atom lies at a depth of 0.0 Å for Te, 0.8 Å for Cu and 0.8 Å for In", "note": "The lattice lengths are the unstrained crystal's, and the bare levels the strained film's.", "hse06_gap_eV": 0.83, "r2scan_rvv10_gap_without_spin_orbit_coupling_eV": 0.46, "spin_orbit_coupling_included": true, "bare_ionisation_energy_eV": 5.01, "bare_electron_affinity_eV": 4.18}, "fit": "1 cell of CuInTe₂(110) on 4 of GaN(110), with [1-1-1] along [1-1-1], in 57.2 Å² and 140 atoms; the film is strained by +2.5% and +2.4% in the plane and −1.8% along its normal", "values": {"valence_offset_eV": 1.7, "conduction_offset_eV": -0.48, "work_of_separation_J_per_m2": 1.01, "shortest_distance_across_A": 1.99, "interface_dipole_eV": 0.04, "alignment": "straddling (type I), with the lower conduction edge in CuInTe₂ and the higher valence edge in CuInTe₂"}, "standard_errors": {}, "definitions": {"valence_offset_eV": "The film's valence edge less the substrate's.", "conduction_offset_eV": "The film's conduction edge less the substrate's.", "work_of_separation_J_per_m2": "The energy to part the interface into two relaxed slabs, with the film still strained.", "shortest_distance_across_A": "The shortest distance between an atom of the substrate and one of the film.", "interface_dipole_eV": "How far joining raises the film's levels against the substrate's, from where a common vacuum level puts them."}, "search": ["the learned potential PET-MAD, with D3's dispersion, relaxed 32 placings, and has a work of separation of 1.03 J/m² for this one", "GaN ends, before relaxing and in one cell of its face, in GaN, GaN at 1.6 Å", "CuInTe₂ ends, before relaxing and in one cell of its face, in CuInTe, Te at 0.3 Å, CuInTe at 2.3 Å, Te at 2.5 Å"], "other_endings": [], "bonding": "shortest distance across 1.99 Å (Cu–N, the film's atom first); contacts within 1.17 times their covalent radii and 0.7 Å of both atoms' shortest: Cu–N 1.7 per nm² at 1.99 Å, In–N 1.7 per nm² at 2.20 Å, Te–Ga 3.5 per nm² at 2.62–2.65 Å", "structure": {"cell_A": [[6.359, 4.497, 0.0], [-6.359, 4.497, 0.0], [0.0, 0.0, 56.0]], "symbols": "Ga N Ga N Ga N Ga N Ga N Ga N Ga N Ga N Ga N Ga N Ga N Ga N Ga N Ga N Ga N Ga N Ga N Ga N Ga N Ga N Ga N Ga N Ga N Ga N Ga N Ga N Ga N Ga N Ga N Ga N Ga N Ga N Ga N Ga N Ga N Ga N Ga N Ga N Ga N Ga N Ga N Ga N Ga N Ga N Ga N Ga N Ga N Ga N Te Cu In Te Te Cu In Te Te Cu In Te Te Cu In Te Te Cu In Te Te Cu In Te Te Cu In Te Te Cu In Te Te Cu In Te Te Cu In Te Te Cu In Te", "substrate_atoms": 96, "positions_from_the_learned_potential_A": [[-1.59, 6.96, 7.6], [0.0, 7.86, 7.37], [-3.18, 4.51, 8.93], [-1.59, 5.61, 8.97], [-1.59, 6.75, 10.58], [3.18, 3.38, 10.56], [-3.18, 4.5, 12.15], [-1.59, 5.62, 12.15], [-1.59, 6.74, 13.74], [3.18, 3.37, 13.74], [-0.0, 4.5, 15.33], [-1.59, 5.62, 15.33], [-1.59, 6.74, 16.92], [-0.0, 7.87, 16.92], [-3.18, 4.5, 18.51], [-1.59, 5.62, 18.51], [-1.59, 6.74, 20.09], [3.18, 3.36, 20.09], [-3.18, 4.5, 21.65], [-1.59, 5.62, 21.69], [-1.58, 6.75, 23.29], [3.18, 3.35, 23.24], [-3.22, 4.71, 24.62], [-1.6, 5.6, 24.84], [1.59, 2.47, 7.6], [3.18, 3.36, 7.37], [0.0, 0.02, 8.93], [-4.77, 5.61, 8.97], [1.59, 2.26, 10.58], [0.0, 3.38, 10.56], [0.0, 0.0, 12.15], [1.59, 1.12, 12.15], [1.59, 2.25, 13.74], [0.0, 3.37, 13.74], [-3.18, 4.5, 15.33], [1.59, 1.12, 15.33], [1.59, 2.25, 16.92], [3.18, 3.37, 16.92], [0.0, 0.0, 18.51], [1.59, 1.12, 18.51], [1.59, 2.25, 20.09], [-0.0, 3.37, 20.1], [0.0, 0.01, 21.67], [1.59, 1.13, 21.67], [1.57, 2.25, 23.28], [-0.0, 3.37, 23.29], [-6.29, 4.53, 24.77], [1.57, 1.13, 24.82], [1.59, 6.96, 7.6], [-3.18, 3.36, 7.37], [0.0, 4.51, 8.93], [1.59, 5.61, 8.97], [1.59, 6.75, 10.58], [0.0, 7.88, 10.56], [0.0, 4.5, 12.15], [1.59, 5.62, 12.15], [1.59, 6.74, 13.74], [0.0, 7.87, 13.74], [3.18, 4.5, 15.33], [1.59, 5.62, 15.33], [1.59, 6.74, 16.92], [-3.18, 3.37, 16.92], [0.0, 4.5, 18.51], [1.59, 5.62, 18.51], [1.59, 6.75, 20.09], [-0.0, 7.87, 20.1], [0.0, 4.5, 21.68], [1.59, 5.62, 21.67], [1.58, 6.74, 23.28], [-0.0, 7.86, 23.25], [0.04, 4.58, 24.83], [1.6, 5.64, 24.83], [-1.59, 2.47, 7.6], [0.0, 3.36, 7.37], [3.18, 4.51, 8.93], [4.77, 5.61, 8.97], [-1.59, 2.26, 10.58], [-3.18, 3.38, 10.56], [3.18, 4.5, 12.15], [-1.59, 1.12, 12.15], [-1.59, 2.25, 13.74], [-3.18, 3.37, 13.74], [-0.0, 8.99, 15.33], [4.77, 5.62, 15.33], [-1.59, 2.25, 16.92], [-0.0, 3.37, 16.92], [3.18, 4.5, 18.51], [-1.59, 1.12, 18.51], [-1.59, 2.25, 20.1], [-3.18, 3.37, 20.09], [3.18, 4.51, 21.63], [-1.59, 1.13, 21.71], [-1.58, 2.28, 23.3], [-3.18, 3.36, 23.27], [3.12, 4.67, 24.58], [4.75, 5.55, 24.87], [0.03, 8.22, 48.56], [-1.11, 1.4, 47.79], [-1.03, 5.74, 47.75], [0.13, 3.43, 48.63], [3.12, 5.72, 46.43], [1.45, 3.69, 46.43], [-4.68, 3.66, 46.28], [-3.27, 6.1, 46.13], [-0.02, 3.75, 44.28], [-1.55, 5.87, 44.19], [-1.55, 1.35, 44.16], [0.01, 7.97, 44.01], [-3.18, 5.72, 42.14], [-4.72, 3.62, 42.0], [1.65, 3.62, 42.0], [3.19, 6.02, 41.85], [0.01, 8.27, 39.99], [-1.54, 1.37, 39.84], [-1.53, 5.87, 39.84], [0.01, 3.47, 39.7], [3.18, 5.72, 37.83], [1.64, 3.62, 37.69], [-4.71, 3.62, 37.68], [-3.17, 6.02, 37.54], [0.01, 3.77, 35.68], [-1.54, 5.87, 35.53], [-1.53, 1.37, 35.53], [0.01, 7.97, 35.39], [-3.18, 5.72, 33.52], [-4.72, 3.62, 33.38], [1.65, 3.62, 33.37], [3.19, 6.02, 33.23], [-0.03, 8.28, 31.41], [-1.58, 1.36, 31.19], [-1.55, 5.88, 31.19], [-0.03, 3.46, 31.13], [3.13, 5.72, 29.2], [1.66, 3.61, 29.17], [-4.65, 3.65, 29.19], [-3.22, 6.05, 28.87], [-0.12, 3.83, 27.34], [-1.82, 5.91, 26.77], [-1.48, 1.52, 27.01], [-0.22, 7.95, 27.17]], "relaxed_positions_A": [[-1.59, 6.96, 7.6], [0.0, 7.86, 7.37], [-3.18, 4.51, 8.93], [-1.59, 5.61, 8.97], [-1.59, 6.75, 10.58], [3.18, 3.38, 10.56], [-3.18, 4.5, 12.15], [-1.59, 5.62, 12.15], [-1.59, 6.74, 13.74], [3.18, 3.37, 13.74], [0.0, 4.5, 15.33], [-1.59, 5.62, 15.33], [-1.59, 6.74, 16.92], [0.0, 7.87, 16.92], [-3.18, 4.5, 18.51], [-1.59, 5.62, 18.51], [-1.59, 6.74, 20.1], [3.18, 3.37, 20.09], [-3.18, 4.5, 21.66], [-1.59, 5.62, 21.69], [-1.58, 6.75, 23.29], [3.18, 3.35, 23.24], [-3.21, 4.71, 24.63], [-1.6, 5.59, 24.84], [1.59, 2.47, 7.6], [3.18, 3.36, 7.37], [0.0, 0.02, 8.93], [-4.77, 5.61, 8.97], [1.59, 2.26, 10.58], [0.0, 3.38, 10.56], [0.0, 0.0, 12.15], [1.59, 1.12, 12.15], [1.59, 2.25, 13.74], [0.0, 3.37, 13.74], [-3.18, 4.5, 15.33], [1.59, 1.12, 15.33], [1.59, 2.25, 16.92], [3.18, 3.37, 16.92], [0.0, 0.0, 18.51], [1.59, 1.12, 18.51], [1.59, 2.25, 20.09], [-0.0, 3.37, 20.1], [0.0, 0.01, 21.68], [1.59, 1.13, 21.67], [1.57, 2.25, 23.29], [-0.0, 3.37, 23.29], [-6.29, 4.53, 24.79], [1.58, 1.13, 24.83], [1.59, 6.96, 7.6], [-3.18, 3.36, 7.37], [0.0, 4.51, 8.93], [1.59, 5.61, 8.97], [1.59, 6.75, 10.58], [0.0, 7.88, 10.56], [0.0, 4.5, 12.15], [1.59, 5.62, 12.15], [1.59, 6.74, 13.74], [0.0, 7.87, 13.74], [3.18, 4.5, 15.33], [1.59, 5.62, 15.33], [1.59, 6.74, 16.92], [-3.18, 3.37, 16.92], [0.0, 4.5, 18.51], [1.59, 5.62, 18.51], [1.58, 6.75, 20.09], [-0.0, 7.87, 20.09], [-0.0, 4.5, 21.69], [1.59, 5.62, 21.67], [1.58, 6.74, 23.29], [-0.0, 7.85, 23.26], [0.05, 4.58, 24.84], [1.6, 5.64, 24.84], [-1.59, 2.47, 7.6], [0.0, 3.36, 7.37], [3.18, 4.51, 8.93], [4.77, 5.61, 8.97], [-1.59, 2.26, 10.58], [-3.18, 3.38, 10.56], [3.18, 4.5, 12.15], [-1.59, 1.12, 12.15], [-1.59, 2.25, 13.74], [-3.18, 3.37, 13.74], [0.0, 8.99, 15.33], [4.77, 5.62, 15.33], [-1.59, 2.25, 16.92], [0.0, 3.37, 16.92], [3.18, 4.5, 18.51], [-1.59, 1.12, 18.51], [-1.59, 2.25, 20.1], [-3.18, 3.37, 20.09], [3.18, 4.5, 21.64], [-1.59, 1.13, 21.71], [-1.58, 2.27, 23.31], [-3.18, 3.36, 23.27], [3.12, 4.66, 24.59], [4.76, 5.56, 24.88], [0.02, 8.22, 48.58], [-1.12, 1.41, 47.82], [-1.05, 5.74, 47.78], [0.12, 3.44, 48.65], [3.11, 5.73, 46.46], [1.43, 3.7, 46.46], [-4.7, 3.67, 46.31], [-3.28, 6.1, 46.16], [-0.04, 3.76, 44.31], [-1.56, 5.88, 44.21], [-1.57, 1.36, 44.18], [-0.01, 7.97, 44.03], [-3.19, 5.72, 42.17], [-4.74, 3.62, 42.02], [1.63, 3.63, 42.02], [3.17, 6.03, 41.88], [-0.01, 8.27, 40.01], [-1.56, 1.38, 39.86], [-1.55, 5.88, 39.87], [-0.01, 3.48, 39.72], [3.16, 5.72, 37.86], [1.62, 3.62, 37.71], [-4.73, 3.63, 37.71], [-3.18, 6.03, 37.57], [-0.01, 3.78, 35.7], [-1.56, 5.87, 35.55], [-1.55, 1.38, 35.56], [-0.01, 7.97, 35.41], [-3.19, 5.72, 33.55], [-4.74, 3.62, 33.4], [1.63, 3.63, 33.4], [3.17, 6.03, 33.26], [-0.04, 8.27, 31.43], [-1.58, 1.38, 31.23], [-1.58, 5.87, 31.21], [-0.02, 3.47, 31.14], [3.13, 5.74, 29.24], [1.67, 3.63, 29.21], [-4.67, 3.67, 29.22], [-3.23, 6.05, 28.88], [-0.07, 3.8, 27.34], [-1.78, 5.88, 26.8], [-1.5, 1.51, 27.03], [-0.22, 7.94, 27.19]], "largest_force_eV_per_A": 0.042}, "run_times": ["structure search with the learned potential PET-MAD and D3 (140 atoms): 416 s on 16 vCPUs (AMD EPYC).", "r²SCAN+rVV10 potentials and edges of a bulk crystal in our DFT code, 2 runs (2 to 8 atoms): 6 to 7 s each on 16 vCPUs (AMD EPYC).", "HSE06 band edges of a bulk crystal in our DFT code, 2 runs (2 to 8 atoms): 4 to 14 s each on 16 vCPUs (AMD EPYC).", "r²SCAN+rVV10 relaxation of a slab in our DFT code, 3 runs (44 to 140 atoms): 56 to 474 s each on 16 vCPUs (AMD EPYC, Intel Xeon).", "r²SCAN+rVV10 single point of a slab in our DFT code, 3 runs (44 to 140 atoms): 55 to 327 s each on 16 vCPUs (AMD EPYC, Intel Xeon)."]}